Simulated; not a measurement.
{"formula": "La11Pt4Ga9", "space_group": "Cmmm", "property": "Bader charges", "method": {"name": "r²SCAN, with Bader's analysis of the density", "program": "our DFT code", "known_error": "In our tests on over 100 crystals, our DFT code's and VASP's mean charges of an element differed by 0.01 e in the median, and by about 0.3 e at most, in perchlorates, where our DFT code's match a calculation with all the electrons."}, "notes": ["Sites are numbered by element in the order of the structure's list, and are given only where an element's atoms differ by 0.05 e or more.", "A Bader charge is not an oxidation state: in a salt it's usually smaller, and in an alloy it also counts how the atoms share the space.", "Our own script averages the atoms' charges, and gives any maximum of the density on a bond between two like atoms of a non-metal or metalloid to those atoms.", "Electrons between the atoms, as in an electride, count as an atom's unless the density has a maximum there.", "The values leave out spin–orbit coupling."], "structure": {"cell": {"a": 14.381, "b": 21.763, "c": 3.886}, "sites": [["La", "2a", 0, 0, 0], ["La", "4g", 0.3053, 0, 0], ["La", "4i", 0, 0.1674, 0], ["La", "4i", 0, 0.3732, 0], ["La", "8p", 0.2362, 0.1758, 0], ["Pt", "8q", 0.1601, 0.3975, 0.5], ["Ga", "2c", 0.5, 0, 0.5], ["Ga", "8q", 0.0982, 0.2686, 0.5], ["Ga", "8q", 0.1481, 0.0698, 0.5]], "relaxed_in": "r²SCAN", "starting_structure": "a guess, made by putting other elements into a known structure and scaling its cell"}, "values": {"mean_charges_e": {"La": 1.3, "Pt": -1.55, "Ga": -0.9}, "charges_of_unlike_sites_e": {"La1": 1.24, "La2": 1.48, "La3": 1.14, "La4": 1.47, "La5": 1.22, "Ga1": -0.62, "Ga2": -0.97, "Ga3": -0.91}, "mean_basin_volumes_Å3": {"La": 23.4, "Pt": 26.4, "Ga": 27.2}}, "ground_state": {"method": "r²SCAN", "program": "our DFT code", "energy_above_hull_meV_per_atom": 65, "magnetic_order": "none"}, "run_times": {"this_property": ["Our DFT code, r²SCAN single point with Bader charges (24 atoms, 168 k-points): 64 s on 16 vCPUs (Intel Xeon)."]}}